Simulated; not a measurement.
{"reaction": "HfCp2Cl2 + HOSiH2OSiH2OH → Hf(OSiH2OSiH2OH)Cp2Cl + HCl", "site": "HOSiH2OSiH2OH stands for a pair of neighbouring silanols. The surface is silica.", "what": "Exchange. It breaks Hf–Cl and H–O, and makes Hf–O and H–Cl.", "abbreviations": {"Cp": "cyclopentadienyl, C5H5"}, "about": "In area-selective deposition, unwanted growth often starts at a few sites or flaws of the surface that should stay bare. This is one first reaction at such a site, of a precursor, a fragment of one, an inhibitor, a co-reactant or a by-product. The second reactant is a small molecule that stands for one site of a surface, and its other groups only cap the bonds that would go on into the solid. It's free in the gas, so it lacks the solid's stiffness, crowding and neighbouring sites, and a cap that bends round and binds can set a value or a trend. Each molecule is taken as a monomer, though some dimerise, as many of Al's do. The entropies and rates are those of two free molecules, so they don't give a chance of sticking to a surface. The reaction was listed by rule, so the same pair may react faster in another way, and its molecules may never have been made. A complex may be held by a cap, and needn't be the lowest. Formulas show which atoms were joined at the start, and no multiple bonds.", "method": {"program": "PySCF 2.15.1, in Gaussian basis sets with density fitting. Elements beyond Kr have scalar-relativistic core potentials, and lighter ones no relativity.", "search": "The learned potential OrbMol-v2 searched each molecule's shapes, conformers and spins. It sought the path from random guesses with the bonds half made, and by drawing the free molecules together, and followed each saddle down on both sides. Isomers of one complex are taken to interconvert freely.", "structures": "The lowest few forms of each molecule and the lowest path's saddles were relaxed in ωB97X-D3(BJ), in def2-TZVP with def2-SVP on C and H. So were that path's intermediates, and the reactants' complex and the deepest one where the potential binds them by over 34 kJ/mol, in one whole spin. That functional also gave the harmonic vibrations (by finite differences), the dipoles, the Mayer bond orders and the Hirshfeld charges, whose free atoms are spherical, spin-restricted Hartree–Fock ones.", "energies": "Single points on those structures in def2-TZVPD, with no counterpoise correction. ωB97M-V is the main method, and each molecule has the spin that is lowest in it. Open shells are unrestricted, and so is a singlet saddle, pair's complex or molecule with a partly filled d shell, where ωB97X-D3(BJ) finds that lower. Those states were tested for stability only in that functional, from which the others start. The d⁰ molecules of Cr, Ru and Os were tested too, unless a doubt says otherwise, but are taken as open shells only where all four functionals prefer that by 8 kJ/mol or more, since exact exchange favours it. Other singlet molecules are restricted and untested. r²SCAN has no exact exchange, and usually puts barriers too low. Spin–orbit coupling is left out, but for the levels of free O, OH and halogen atoms, which are from separate first-order PBE0 runs in our DFT code.", "thermal_terms": "Ideal gases at 1 bar, of rigid rotors with unscaled harmonic vibrations, each in one conformer. The entropy of modes under about 100 cm⁻¹ is damped by Grimme's formula. All the methods share these terms.", "rates": "Transition-state theory from the free reactants over each saddle, with Eckart's tunnelling. That is in series with their meeting, as hard spheres 5 Å across, and with the products' parting, by detailed balance with such a meeting (or for a single product, with its falling apart at kT/h). They're forward rates, in the limit of high pressure, with any complex in a steady state. An error of 10 kJ/mol changes one eightfold at 300 °C. The shared entropies' error can be tenfold too, and isn't in the spread."}, "known_errors": ["Against measurements on small molecules, ωB97M-V missed three of our five marks. Its reaction enthalpies are off by 7 kJ/mol on average (8%) in 27 cases with no transition metal, which passed, and by 20 (24%) in 14 with one, which missed. Its 16 rates of abstraction are off threefold on average, which passed. Its 12 other rates are off twentyfold, and their changes between like cases by 106%, which missed. The worst are its only two of transition metals: Ti(NMe2)4 with NH3 is ten million times too slow, for no known reason, and Fe(CO)4 with H2, which changes spin, 20,000 times too fast. Its 20 activation energies are off by 7 kJ/mol (42%), which missed. In that order CCSD(T), which lacks that Ti case, is off by 6%, 16%, elevenfold, eightfold and 21%. Four more cases have no calculated rate. Nearly all the rates are of silanes and germanes, and none is of Mo, W, Ru, Rh or Ir, nor of an exchange between centres, a silylation, an addition to an oxo or a transfer of O.", "In 47 random cases with a rate, most of them small, a separate search from other random starts gave one over ten times higher in 1 (2%), by 300,000 times, and over ten times lower in 2.", "DFT refines only the potential's lowest saddle for a stage, unless that fails. ", "No site's model was checked against a measurement on a surface. So a small difference between two sites may be chance."], "molecules": {"HfCp2Cl2": {"spin": "singlet", "reacting_bonds": ["Hf–Cl 2.41 Å, order 1.03"], "charges_e": ["Hf +0.51"], "dipole_D": 4.73, "symmetry_number": 2}, "HOSiH2OSiH2OH": {"spin": "singlet", "reacting_bonds": ["H–O 0.97 Å, order 0.93"], "dipole_D": 2.44, "symmetry_number": 1}, "Hf(OSiH2OSiH2OH)Cp2Cl": {"spin": "singlet", "reacting_bonds": ["Hf–O 1.97 Å, order 0.96"], "charges_e": ["Hf +0.59"], "dipole_D": 5.31, "symmetry_number": 1}, "HCl": {"spin": "singlet", "reacting_bonds": ["H–Cl 1.28 Å, order 0.99"], "dipole_D": 1.26, "symmetry_number": 1}}, "reaction_enthalpy_at_298_K_kJ_mol": {"ωB97M-V": -14.1, "PW6B95-D3(BJ)": -11.7, "PBE0-D3(BJ)": -9.9, "r²SCAN-D4": -13.4, "range": "4.2 kJ/mol, 34% of their mean size", "signs": "agree"}, "of_which_zero_point_kJ_mol": -9.1, "reaction_entropy_at_298_K_J_mol_K": -51.5, "ωB97M-V_reaction_free_energy_at_1_bar_kJ_mol": {"100 °C": 5.7, "200 °C": 11.7, "300 °C": 17.8, "400 °C": 23.9}, "paths": [{"whole_spin": "singlet", "tries": 224, "path": "The lowest found. A lower one may exist.", "stages": [{"imaginary_mode_cm-1": "77i", "enthalpy_over_the_free_reactants_at_298_K_kJ_mol": {"ωB97M-V": -16.2, "PW6B95-D3(BJ)": -16.1, "PBE0-D3(BJ)": -17.0, "r²SCAN-D4": -16.0, "range": "1.0 kJ/mol, 6% of their mean size", "signs": "agree"}, "of_which_zero_point_kJ_mol": 4.0, "entropy_at_298_K_J_mol_K": -222.3, "parting": ["Hf–Cl 3.31 Å, order 0.37", "H–O 1.04 Å, order 0.68"], "forming": ["Hf–O 2.19 Å, order 0.49", "H–Cl 1.80 Å, order 0.30"], "charge_on_the_first_reactants_atoms_e": 0.04, "structure_Å": "Hf 0.00 0.00 0.00; C 0.65 1.44 -1.92; H 0.69 2.52 -1.74; C -0.48 0.70 -2.35; H -1.47 1.10 -2.55; C -0.11 -0.67 -2.41; H -0.76 -1.49 -2.68; C 1.25 -0.77 -2.03; H 1.84 -1.68 -1.99; C 1.72 0.53 -1.70; H 2.71 0.80 -1.35; C 1.88 -0.86 1.34; H 2.87 -0.49 1.11; C 0.98 -0.30 2.28; H 1.16 0.59 2.88; C -0.21 -1.06 2.25; H -1.12 -0.86 2.83; C -0.04 -2.12 1.33; H -0.79 -2.87 1.07; C 1.25 -2.01 0.77; H 1.69 -2.69 0.04; Cl 1.90 2.56 0.87; Cl -2.33 -0.65 -0.16; O -0.79 1.88 0.80; H 0.11 2.39 0.85; Si -1.89 2.32 1.99; H -2.33 3.69 1.66; H -2.98 1.34 1.98; O -1.13 2.29 3.43; Si -0.03 3.21 4.24; H -0.30 3.07 5.68; H -0.21 4.61 3.77; O 1.49 2.68 3.99; H 1.84 2.77 3.07"}], "lowest_complexes_found": [{"what": "the reactants' complex", "enthalpy_over_the_free_reactants_at_298_K_kJ_mol": {"ωB97M-V": -47.6, "PW6B95-D3(BJ)": -47.3, "PBE0-D3(BJ)": -49.2, "r²SCAN-D4": -45.7, "range": "3.5 kJ/mol, 7% of their mean size", "signs": "agree"}, "entropy_at_298_K_J_mol_K": -190.8, "parting": ["Hf–Cl 2.46 Å, order 0.81", "H–O 0.97 Å, order 0.88"], "forming": ["Hf–O 3.97 Å, order 0.05", "H–Cl 2.30 Å, order 0.08"], "charge_on_the_first_reactants_atoms_e": 0.12}]}], "rates": {"°C": [100, 200, 300, 400], "log10_rate_constant_cm3_per_molecule_and_s": {"ωB97M-V": [-15.8, -16.2, -16.4, -16.6], "PW6B95-D3(BJ)": [-15.8, -16.2, -16.4, -16.6], "PBE0-D3(BJ)": [-15.7, -16.1, -16.3, -16.5], "r²SCAN-D4": [-15.9, -16.2, -16.4, -16.6], "range": [0.2, 0.1, 0.1, 0.1]}, "ωB97M-V_log10_chance_per_collision": [-6.2, -6.6, -6.9, -7.1], "ωB97M-V_limited_at_300_°C_by": "a saddle", "ωB97M-V_tunnelling_factor_at_the_highest_saddle": [1.0, 1.0, 1.0, 1.0]}, "doubts": ["Some of these results are doubtful; see the notes after them."], "notes_on_the_results": {"doubts": ["The proton passes straight from the first OH. ", "DFT didn't confirm the potential's lowest saddle for a stage of the singlet path, so the one given is from its next, which was up to 39 kJ/mol higher.", "Its highest saddle lies below the free reactants in electronic energy, where transition-state theory overstates the rate. No barrier was sought on the way into the complex before it."]}, "run_times": ["search over shapes, conformers and spins, with the learned potential OrbMol-v2, 3 runs (2 to 23 atoms): 10 to 182 s each on 4 vCPUs (AMD EPYC, Intel Xeon).", "ωB97X-D3(BJ) relaxations and vibrations, and single points in four functionals, in PySCF (23 atoms): 2,091 s on 16 vCPUs (AMD EPYC).", "ωB97X-D3(BJ) relaxations and vibrations, and single points in four functionals, in PySCF (11 atoms): 267 s on 8 vCPUs (AMD EPYC).", "search over shapes, conformers and spins, with the learned potential OrbMol-v2 (32 atoms): 216 s on 16 vCPUs (Intel Xeon).", "ωB97X-D3(BJ) relaxations and vibrations, and single points in four functionals, in PySCF (32 atoms): 5,902 s on 32 vCPUs (AMD EPYC).", "ωB97X-D3(BJ) relaxations and vibrations, and single points in four functionals, in PySCF (2 atoms): 8 s on 4 vCPUs (AMD EPYC).", "search for a reaction's path, with the learned potential OrbMol-v2, 2 runs (34 atoms): 1,612 to 1,628 s each on 16 vCPUs (AMD EPYC).", "ωB97X-D3(BJ) saddle search and vibrations, and single points in four functionals, in PySCF (34 atoms): 28,313 s on 32 vCPUs (AMD EPYC).", "ωB97X-D3(BJ) relaxation of a complex, its vibrations, and single points in four functionals, in PySCF (34 atoms): 11,362 s on 32 vCPUs (AMD EPYC)."]}